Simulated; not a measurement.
{"material": "Fd-3m Gd₂Ti₂O₇(110) on Cc Cu₂SiS₃(010)", "family": "junctions of semiconductors and insulators", "design": {"substrate": "Cu2SiS3", "film": "Gd2Ti2O7", "fit": 1}, "method": "One abrupt interface between two stoichiometric slabs in vacuum, at 0 K, with the film strained to the substrate. Indices are on the axes of each space group's standard setting. Each crystal was relaxed beforehand in r²SCAN+rVV10 in VASP. The learned potential PET-MAD ranked its faces and endings, and with D3 chose the arrangement, and but for magnetic metals and some other magnets set the film's thinning and inner displacements and each slab's far face, which DFT holds as they are. r²SCAN+rVV10 in our DFT code (PAW, 480 eV, dipole correction) relaxed up to 6 Å on each side of the interface, and the same atoms of each slab alone, for up to three pairs of endings. The values are those of the pair with the highest work of separation less the cost of its two cuts, which is the potential's less what the bare slabs gain in DFT. Band edges are those of the unstrained bulk crystals in HSE06, plus any spin–orbit shift from r²SCAN in VASP, lined up by the atoms' potentials in each slab's middle, and followed to the interface along any field there.", "check_against_measurements": {"summary": "The valence offsets were compared with published measurements on 103 pairs, whatever face was measured, and the conduction offsets on 40, many of them derived from measured gaps. They were 0.91 and 0.93 eV off (root mean square). Half of the valence offsets were within 0.38 eV, but 19 missed by over 1 eV, and the worst by 3.9 eV. Sorted afterwards, those with a face that is said to be made neutral by a partly filled plane, or with a warning of a field, did no better than predicting no change, and those with a gap of over 6 eV were about 1.2 eV off. The work and the dipole are unchecked. About a fifth of the library was added after this comparison: most of its magnets, ordered alloys and semimetals, every crystal of over 24 atoms, and those with Pr, Nd or a noble gas.", "properties": {"valence offset": {"bar": "missed, with a mean error in a change of 0.92 eV, against a bar of 0.35 and 1.76 for predicting no change", "least_change_taken_as_resolved": "0.95 eV"}, "conduction offset": {"bar": "missed, with a mean error in a change of 0.70 eV, against a bar of 0.35 and 1.42 for predicting no change", "least_change_taken_as_resolved": "0.95 eV"}}}, "known_limit": "Where our DFT code holds a lanthanide's 4f shell in the core, it uses pslibrary's PAW files with an added f projector. That projector was set by agreement with VASP, so a repeat in VASP isn't wholly independent. Our DFT code often warns that a k-mesh, which is shifted off Γ, lacks the crystal's symmetry. For 107 bulk crystals with that warning, the HSE06 gaps were within 0.1 eV of VASP's. Its effect on the slabs is untested.", "warnings": ["The 4f electrons of Gd are held in the core, as for a trivalent atom, by pslibrary's PAW files with an added f projector that was set by agreement with VASP.", "Nothing tests how far the two crystals would react in time, or whether this interface could be grown. Other faces, endings or oxygen contents can give very different values."], "caution": "Some of these results are doubtful; see the notes after them.", "substrate": {"formula": "Cu2SiS3", "space_group": "Cc", "lattice_lengths_A": [6.284, 11.067, 6.266], "face": "(010)", "cells_in_the_ending": 1, "outer_planes_before_relaxing": "CuSiS₂, Cu₂S₂ at 1.9 Å", "on_the_relaxed_bare_face": "each element's outermost atom lies at a depth of 0.0 Å for S, 0.8 Å for Cu and 0.9 Å for Si", "hse06_gap_eV": 2.51, "r2scan_rvv10_gap_without_spin_orbit_coupling_eV": 1.66, "spin_orbit_coupling_included": true, "bare_ionisation_energy_eV": 6.07, "bare_electron_affinity_eV": 3.56}, "film": {"formula": "Gd2Ti2O7", "space_group": "Fd-3m", "lattice_lengths_A": [10.132, 10.132, 10.132], "face": "(110)", "cells_in_the_ending": 1, "outer_planes_before_relaxing": "O₂, GdTi at 0.3 Å, O₂ at 0.7 Å, Gd₂Ti₂O₆ at 2.1 Å (the cut goes through a plane of O₄, and leaves it partly filled, with O₂)", "on_the_relaxed_bare_face": "each element's outermost atom lies at a depth of 0.0 Å for O, 0.3 Å for Gd and 0.4 Å for Ti", "note": "The lattice lengths are the unstrained crystal's, and the bare levels the strained film's.", "hse06_gap_eV": 4.49, "r2scan_rvv10_gap_without_spin_orbit_coupling_eV": 3.29, "spin_orbit_coupling_included": true, "bare_ionisation_energy_eV": 6.98, "bare_electron_affinity_eV": 2.49}, "fit": "1 cell of Gd₂Ti₂O₇(110) on 2 of Cu₂SiS₃(010), with [1-10] along [101], in 74.8 Å² and 228 atoms; the film is strained by +2.6% and +0.4% in the plane and −1.0% along its normal", "values": {"valence_offset_eV": -2.65, "conduction_offset_eV": -0.67, "work_of_separation_J_per_m2": 0.97, "shortest_distance_across_A": 1.63, "interface_dipole_eV": -1.74, "alignment": "staggered (type II), with the lower conduction edge in Gd₂Ti₂O₇ and the higher valence edge in Cu₂SiS₃"}, "standard_errors": {}, "definitions": {"valence_offset_eV": "The film's valence edge less the substrate's.", "conduction_offset_eV": "The film's conduction edge less the substrate's.", "work_of_separation_J_per_m2": "The energy to part the interface into two relaxed slabs, with the film still strained.", "shortest_distance_across_A": "The shortest distance between an atom of the substrate and one of the film.", "interface_dipole_eV": "How far joining raises the film's levels against the substrate's, from where a common vacuum level puts them."}, "search": ["the learned potential PET-MAD, with D3's dispersion, relaxed 32 placings, and has a work of separation of 1.09 J/m² for this one", "Cu₂SiS₃ ends, before relaxing and in one cell of its face, in CuSiS₂, Cu₂S₂ at 1.9 Å", "Gd₂Ti₂O₇ ends, before relaxing and in one cell of its face, in O₂, GdTi at 0.3 Å, O₂ at 0.7 Å, Gd₂Ti₂O₆ at 2.1 Å (the cut goes through a plane of O₄, and leaves it partly filled, with O₂)", "the potential has no spin, and was given Y in place of Gd"], "other_endings": [], "bonding": "shortest distance across 1.63 Å (O–Si, the film's atom first); contacts within 1.17 times their covalent radii and 0.7 Å of both atoms' shortest: O–Si 1.3 per nm² at 1.63 Å, O–Cu 1.3 per nm² at 2.12 Å, Ti–S 1.3 per nm² at 2.41 Å, Gd–S 1.3 per nm² at 2.64 Å", "structure": {"cell_A": [[4.291, 5.966, 0.0], [-8.242, 5.966, 0.0], [0.0, 0.0, 57.6]], "symbols": "S S Si Cu S Cu Cu S Cu Si S S S S Si Cu S Cu Cu S Cu Si S S S S Si Cu S Cu Cu S Cu Si S S S S Si Cu S Cu Cu S Cu Si S S S S Si Cu S Cu Cu S Cu Si S S S S Si Cu S Cu Cu S Cu Si S S S S Si Cu S Cu Cu S Cu Si S S S S Si Cu S Cu Cu S Cu Si S S O O Gd Ti O O Gd Gd Ti Ti O O O O O O O O O O Gd Gd Ti Ti O O O O Gd Gd Ti Ti O O O O O O O O O O Gd Gd Ti Ti O O O O Gd Gd Ti Ti O O O O O O O O O O Gd Gd Ti Ti O O O O Gd Gd Ti Ti O O O O O O O O O O Gd Gd Ti Ti O O O O Gd Gd Ti Ti O O O O O O O O O O Gd Gd Ti Ti O O O O Gd Gd Ti Ti O O O O O O O O Gd Ti O O", "substrate_atoms": 96, "positions_from_the_learned_potential_A": [[0.13, 2.33, 6.82], [2.09, 5.19, 6.96], [1.75, 3.28, 7.67], [-0.4, 0.33, 7.7], [-5.05, 8.29, 8.84], [-2.76, 8.93, 8.81], [-5.05, 5.96, 8.93], [-0.97, 5.27, 9.11], [-6.08, 8.96, 10.75], [-8.15, 6.1, 10.8], [0.01, 2.23, 10.83], [2.29, 5.31, 10.9], [-0.84, 5.3, 12.59], [-5.11, 8.2, 12.69], [-5.02, 6.11, 12.69], [-0.99, 2.99, 12.72], [2.13, 5.27, 14.4], [-1.99, 5.98, 14.46], [2.13, 3.0, 14.58], [-0.01, 2.29, 14.64], [-5.11, 5.97, 16.32], [-0.9, 3.12, 16.35], [-0.99, 5.22, 16.36], [-4.96, 8.28, 16.45], [0.14, 2.32, 18.13], [2.14, 5.22, 18.22], [2.23, 3.12, 18.22], [0.0, 0.01, 18.26], [-5.12, 8.26, 19.93], [-2.98, 8.96, 20.0], [-5.12, 5.98, 20.11], [-1.0, 5.27, 20.18], [2.15, 2.99, 21.85], [0.09, 0.14, 21.88], [-0.0, 2.23, 21.89], [2.29, 5.3, 21.98], [-0.83, 5.28, 23.64], [-5.11, 8.23, 23.74], [-5.06, 6.14, 23.74], [-0.88, 2.9, 23.9], [2.2, 5.26, 25.49], [-2.15, 6.1, 25.34], [-5.81, 8.94, 25.86], [0.2, 2.21, 25.76], [-5.59, 6.32, 26.99], [-0.9, 3.03, 27.39], [-0.96, 5.14, 27.01], [-5.03, 8.3, 27.91], [-1.85, 8.29, 6.82], [-4.17, 5.19, 6.96], [-4.51, 3.28, 7.67], [-2.37, 6.3, 7.7], [-3.07, 2.32, 8.84], [-0.79, 2.97, 8.81], [1.22, 5.96, 8.93], [-7.24, 5.27, 9.11], [-4.1, 2.99, 10.75], [-1.88, 6.1, 10.8], [-1.97, 8.19, 10.83], [-3.97, 5.31, 10.9], [-7.11, 5.3, 12.59], [1.16, 8.2, 12.69], [1.24, 6.11, 12.69], [-2.96, 8.96, 12.72], [-4.14, 5.27, 14.4], [-0.01, 0.01, 14.46], [-4.13, 3.0, 14.58], [-1.99, 8.26, 14.64], [1.16, 5.97, 16.32], [-2.88, 9.09, 16.35], [-2.97, 11.18, 16.36], [-2.99, 2.32, 16.45], [-1.83, 8.28, 18.13], [-4.12, 5.22, 18.22], [-4.04, 3.12, 18.22], [-1.97, 5.97, 18.26], [-3.15, 2.29, 19.93], [-1.0, 3.0, 20.0], [1.14, 5.98, 20.11], [-7.27, 5.27, 20.18], [-4.12, 2.99, 21.85], [-1.89, 6.11, 21.88], [-1.98, 8.2, 21.89], [-3.98, 5.3, 21.98], [-7.12, 5.31, 23.67], [1.22, 8.19, 23.71], [1.26, 6.09, 23.8], [-2.93, 8.95, 23.79], [-4.25, 5.34, 25.48], [-3.83, 11.81, 25.77], [-4.24, 3.09, 25.45], [-2.04, 8.32, 25.78], [1.13, 6.09, 27.29], [-3.48, 9.31, 26.95], [-3.05, 11.14, 27.82], [-2.94, 2.4, 27.18], [-3.1, 8.72, 50.76], [-4.86, 6.2, 50.78], [-3.06, 11.25, 50.42], [-4.8, 8.02, 50.44], [-6.93, 7.68, 50.26], [-5.17, 10.17, 50.27], [-4.04, 5.24, 48.81], [-1.92, 8.18, 48.8], [0.37, 2.12, 48.72], [2.39, 4.97, 48.71], [-6.22, 4.52, 48.81], [-2.02, 6.02, 48.83], [0.73, 4.01, 48.77], [-0.36, 0.27, 48.87], [-4.38, 7.72, 48.73], [-3.91, 2.84, 48.94], [-6.89, 7.61, 47.28], [-1.18, 2.67, 47.63], [1.38, 6.26, 47.65], [-5.07, 10.14, 47.27], [-0.76, 5.07, 47.39], [-7.07, 5.12, 46.93], [-4.88, 8.08, 46.88], [-3.11, 2.26, 47.4], [-3.07, 8.62, 46.72], [-0.61, 7.71, 46.76], [-3.17, 4.14, 46.76], [-4.81, 6.2, 46.73], [2.22, 5.28, 45.28], [-0.0, 2.2, 45.28], [-1.81, 7.99, 45.3], [-3.99, 5.06, 45.3], [0.16, 4.43, 45.39], [-8.21, 5.95, 45.26], [-5.73, 4.18, 45.3], [-2.29, 6.2, 45.26], [-2.33, 1.69, 45.33], [-5.64, 8.63, 45.29], [-0.59, 7.67, 43.88], [-3.06, 8.6, 43.88], [-4.79, 6.19, 43.89], [-3.14, 4.12, 43.88], [-7.1, 5.15, 43.56], [-0.83, 5.15, 43.55], [-2.98, 2.17, 43.55], [-4.96, 8.14, 43.56], [-1.08, 2.64, 43.23], [-6.85, 7.67, 43.23], [-5.12, 10.09, 43.23], [1.47, 6.18, 43.23], [-3.97, 5.16, 41.78], [-1.82, 8.14, 41.78], [0.15, 2.17, 41.78], [2.3, 5.15, 41.78], [-6.05, 4.39, 41.78], [-1.88, 5.92, 41.78], [0.56, 4.15, 41.78], [-0.25, 0.19, 41.78], [-4.3, 7.66, 41.78], [-3.63, 2.65, 41.78], [-6.85, 7.67, 40.34], [-1.08, 2.64, 40.34], [1.47, 6.19, 40.34], [-5.12, 10.09, 40.34], [-0.83, 5.15, 40.01], [-7.1, 5.15, 40.01], [-4.95, 8.14, 40.01], [-2.98, 2.17, 40.01], [-3.06, 8.6, 39.68], [-0.59, 7.67, 39.68], [-3.14, 4.12, 39.68], [-4.79, 6.18, 39.68], [2.3, 5.16, 38.24], [0.15, 2.17, 38.24], [-1.82, 8.14, 38.23], [-3.97, 5.15, 38.23], [0.22, 4.39, 38.24], [-8.15, 5.92, 38.23], [-5.7, 4.15, 38.23], [-2.23, 6.16, 38.24], [-2.33, 1.69, 38.24], [-5.61, 8.62, 38.23], [-0.59, 7.67, 36.79], [-3.06, 8.6, 36.79], [-4.79, 6.19, 36.79], [-3.14, 4.12, 36.79], [-7.1, 5.15, 36.46], [-0.83, 5.15, 36.46], [-2.98, 2.17, 36.46], [-4.96, 8.14, 36.46], [-1.08, 2.64, 36.13], [-6.85, 7.67, 36.14], [-5.12, 10.09, 36.13], [1.47, 6.18, 36.14], [-4.03, 5.3, 34.75], [-1.93, 8.17, 34.78], [0.16, 2.05, 34.76], [2.31, 5.08, 34.74], [-6.08, 4.43, 34.65], [-1.92, 5.96, 34.76], [0.55, 4.16, 34.74], [-0.3, 0.22, 34.75], [-4.32, 7.67, 34.69], [0.65, 8.59, 34.66], [-6.9, 7.68, 33.24], [-1.09, 2.63, 33.29], [1.47, 6.2, 33.25], [-5.2, 10.09, 33.27], [-0.74, 5.06, 33.15], [-7.01, 5.16, 32.69], [-5.13, 8.22, 32.7], [-2.86, 2.11, 33.06], [-3.15, 8.7, 32.51], [-0.68, 7.55, 32.68], [-3.03, 4.24, 32.73], [-4.88, 6.23, 32.47], [2.25, 5.19, 31.19], [0.12, 2.21, 31.15], [-1.77, 8.15, 31.41], [-3.87, 4.99, 31.32], [0.02, 4.48, 31.25], [-0.04, 0.04, 31.19], [-5.55, 4.04, 31.25], [-2.59, 6.42, 30.95], [-2.34, 1.82, 31.17], [-5.85, 8.78, 31.11], [-0.73, 7.75, 29.76], [-3.06, 4.05, 29.88], [-1.08, 5.4, 29.62], [1.05, 8.01, 29.56], [-0.51, 2.83, 28.94], [1.27, 6.09, 29.32]], "relaxed_positions_A": [[0.13, 2.33, 6.82], [2.09, 5.19, 6.96], [1.75, 3.28, 7.67], [-0.4, 0.33, 7.7], [-5.05, 8.29, 8.84], [-2.76, 8.93, 8.81], [-5.05, 5.96, 8.93], [-0.97, 5.27, 9.11], [-6.08, 8.96, 10.75], [-8.15, 6.1, 10.8], [0.01, 2.23, 10.83], [2.29, 5.31, 10.9], [-0.84, 5.3, 12.59], [-5.11, 8.2, 12.69], [-5.02, 6.11, 12.69], [-0.99, 2.99, 12.72], [2.13, 5.27, 14.4], [-1.99, 5.98, 14.46], [2.13, 3.0, 14.58], [-0.01, 2.29, 14.64], [-5.11, 5.97, 16.32], [-0.9, 3.12, 16.35], [-0.99, 5.22, 16.36], [-4.96, 8.28, 16.45], [0.14, 2.32, 18.13], [2.14, 5.22, 18.22], [2.23, 3.12, 18.22], [0.0, 0.01, 18.26], [-5.12, 8.26, 19.93], [-2.98, 8.96, 20.0], [-5.12, 5.98, 20.11], [-1.0, 5.27, 20.18], [2.15, 2.99, 21.85], [0.09, 0.14, 21.88], [-0.0, 2.23, 21.89], [2.29, 5.3, 21.98], [-0.83, 5.28, 23.64], [-5.13, 8.23, 23.75], [-5.06, 6.14, 23.72], [-0.89, 2.92, 23.9], [2.18, 5.26, 25.5], [-2.17, 6.09, 25.32], [-5.85, 8.94, 25.88], [0.17, 2.22, 25.8], [-5.59, 6.29, 27.0], [-0.95, 3.06, 27.4], [-0.99, 5.17, 27.01], [-5.04, 8.27, 27.91], [-1.85, 8.29, 6.82], [-4.17, 5.19, 6.96], [-4.51, 3.28, 7.67], [-2.37, 6.3, 7.7], [-3.07, 2.32, 8.84], [-0.79, 2.97, 8.81], [1.22, 5.96, 8.93], [-7.24, 5.27, 9.11], [-4.1, 2.99, 10.75], [-1.88, 6.1, 10.8], [-1.97, 8.19, 10.83], [-3.97, 5.31, 10.9], [-7.11, 5.3, 12.59], [1.16, 8.2, 12.69], [1.24, 6.11, 12.69], [-2.96, 8.96, 12.72], [-4.14, 5.27, 14.4], [-0.01, 0.01, 14.46], [-4.13, 3.0, 14.58], [-1.99, 8.26, 14.64], [1.16, 5.97, 16.32], [-2.88, 9.09, 16.35], [-2.97, 11.18, 16.36], [-2.99, 2.32, 16.45], [-1.83, 8.28, 18.13], [-4.12, 5.22, 18.22], [-4.04, 3.12, 18.22], [-1.97, 5.97, 18.26], [-3.15, 2.29, 19.93], [-1.0, 3.0, 20.0], [1.14, 5.98, 20.11], [-7.27, 5.27, 20.18], [-4.12, 2.99, 21.85], [-1.89, 6.11, 21.88], [-1.98, 8.2, 21.89], [-3.98, 5.3, 21.98], [-7.13, 5.31, 23.67], [1.21, 8.2, 23.73], [1.27, 6.1, 23.78], [-2.96, 8.96, 23.77], [-4.26, 5.33, 25.47], [-3.86, 11.83, 25.8], [-4.26, 3.09, 25.44], [-2.06, 8.31, 25.77], [1.07, 6.15, 27.27], [-3.52, 9.31, 26.91], [-3.04, 11.13, 27.82], [-3.01, 2.45, 27.23], [-3.09, 8.73, 50.87], [-4.86, 6.21, 50.89], [-3.05, 11.25, 50.53], [-4.79, 8.03, 50.55], [-6.92, 7.68, 50.37], [-5.16, 10.17, 50.38], [-4.03, 5.25, 48.92], [-1.91, 8.19, 48.92], [0.37, 2.13, 48.83], [2.4, 4.97, 48.82], [-6.21, 4.53, 48.92], [-2.01, 6.03, 48.94], [0.73, 4.01, 48.88], [-0.36, 0.27, 48.98], [-4.37, 7.73, 48.84], [-3.9, 2.85, 49.05], [-6.88, 7.61, 47.39], [-1.17, 2.68, 47.74], [1.39, 6.27, 47.76], [-5.07, 10.15, 47.38], [-0.75, 5.08, 47.51], [-7.06, 5.13, 47.04], [-4.87, 8.08, 46.99], [-3.1, 2.27, 47.51], [-3.07, 8.62, 46.83], [-0.6, 7.72, 46.87], [-3.17, 4.14, 46.87], [-4.8, 6.21, 46.84], [2.23, 5.29, 45.39], [0.0, 2.21, 45.39], [-1.8, 8.0, 45.41], [-3.98, 5.06, 45.41], [0.17, 4.43, 45.5], [-8.2, 5.96, 45.37], [-5.72, 4.19, 45.41], [-2.29, 6.21, 45.37], [-2.32, 1.7, 45.44], [-5.63, 8.63, 45.4], [-0.58, 7.67, 43.99], [-3.05, 8.61, 43.99], [-4.78, 6.19, 44.0], [-3.14, 4.13, 43.99], [-7.09, 5.16, 43.67], [-0.82, 5.16, 43.66], [-2.97, 2.18, 43.66], [-4.95, 8.14, 43.67], [-1.08, 2.64, 43.34], [-6.85, 7.68, 43.34], [-5.11, 10.09, 43.34], [1.48, 6.19, 43.34], [-3.96, 5.16, 41.89], [-1.82, 8.14, 41.89], [0.16, 2.18, 41.89], [2.31, 5.16, 41.89], [-6.04, 4.4, 41.89], [-1.88, 5.92, 41.89], [0.57, 4.15, 41.89], [-0.24, 0.2, 41.89], [-4.3, 7.66, 41.89], [-3.62, 2.66, 41.89], [-6.84, 7.67, 40.45], [-1.08, 2.64, 40.45], [1.48, 6.19, 40.45], [-5.11, 10.1, 40.45], [-0.83, 5.16, 40.12], [-7.09, 5.16, 40.12], [-4.95, 8.14, 40.12], [-2.97, 2.18, 40.12], [-3.05, 8.61, 39.79], [-0.58, 7.68, 39.79], [-3.13, 4.13, 39.79], [-4.78, 6.19, 39.79], [2.31, 5.16, 38.35], [0.16, 2.18, 38.35], [-1.81, 8.14, 38.34], [-3.96, 5.16, 38.34], [0.22, 4.4, 38.35], [-8.14, 5.92, 38.34], [-5.7, 4.15, 38.34], [-2.22, 6.17, 38.35], [-2.32, 1.7, 38.35], [-5.6, 8.62, 38.35], [-0.58, 7.67, 36.9], [-3.05, 8.61, 36.9], [-4.78, 6.19, 36.9], [-3.14, 4.13, 36.9], [-7.09, 5.16, 36.57], [-0.82, 5.16, 36.57], [-2.97, 2.18, 36.57], [-4.95, 8.14, 36.57], [-1.08, 2.64, 36.24], [-6.85, 7.68, 36.25], [-5.11, 10.09, 36.24], [1.48, 6.19, 36.25], [-4.04, 5.35, 34.79], [-1.9, 8.18, 34.85], [0.18, 2.07, 34.84], [2.33, 5.1, 34.82], [-6.08, 4.44, 34.75], [-1.91, 5.96, 34.84], [0.58, 4.15, 34.83], [-0.3, 0.24, 34.84], [-4.32, 7.7, 34.81], [0.69, 8.55, 34.77], [-6.88, 7.69, 33.36], [-1.08, 2.62, 33.37], [1.49, 6.2, 33.33], [-5.16, 10.09, 33.38], [-0.73, 5.05, 33.21], [-7.02, 5.17, 32.79], [-5.11, 8.21, 32.79], [-2.85, 2.11, 33.11], [-3.12, 8.68, 32.62], [-0.64, 7.57, 32.76], [-3.04, 4.21, 32.81], [-4.86, 6.24, 32.61], [2.25, 5.2, 31.25], [0.12, 2.21, 31.15], [-1.75, 8.16, 31.48], [-3.86, 4.98, 31.39], [0.03, 4.49, 31.28], [-0.01, 0.04, 31.24], [-5.55, 4.05, 31.36], [-2.56, 6.41, 31.09], [-2.33, 1.81, 31.24], [-5.82, 8.78, 31.21], [-0.72, 7.77, 29.84], [-3.07, 4.06, 29.99], [-1.09, 5.42, 29.64], [1.06, 7.99, 29.59], [-0.57, 2.87, 28.97], [1.27, 6.11, 29.37]], "largest_force_eV_per_A": 0.058}, "notes_on_the_results": {"warnings": ["Gd₂Ti₂O₇'s bare levels, and so the dipole, are those of its partly filled plane, and may be far from a real surface's. So may the line-up, where the crystals hardly bond.", "The crystals have begun to react or mix, and the values include that. These atoms have lost at least half of their shortest bonds to their own crystal, and are bonded to the other: 1 O of Gd₂Ti₂O₇ (from Ti to Si)."]}, "run_times": ["structure search with the learned potential PET-MAD and D3 (228 atoms): 733 s on 16 vCPUs (AMD EPYC).", "r²SCAN+rVV10 potentials and edges of a bulk crystal in our DFT code (12 atoms): 11 s on 16 vCPUs (AMD EPYC).", "HSE06 band edges of a bulk crystal in our DFT code (12 atoms): 19 s on 16 vCPUs (AMD EPYC).", "r²SCAN+rVV10 potentials and edges of a bulk crystal in our DFT code (22 atoms): 9 s on 16 vCPUs (AMD EPYC).", "HSE06 band edges of a bulk crystal in our DFT code (22 atoms): 91 s on 60 vCPUs (AMD EPYC).", "r²SCAN+rVV10 relaxation of a slab in our DFT code, 3 runs (132 to 228 atoms): 1,190 to 7,006 s each on 16 vCPUs (AMD EPYC, Intel Xeon).", "r²SCAN+rVV10 single point of a slab in our DFT code, 2 runs (132 to 228 atoms): 326 to 5,047 s each on 16 vCPUs (AMD EPYC, Intel Xeon).", "r²SCAN+rVV10 relaxation of a slab in our DFT code (96 atoms): 154 s on 16 vCPUs (Intel Xeon).", "r²SCAN+rVV10 single point of a slab in our DFT code (96 atoms): 61 s on 16 vCPUs (AMD EPYC)."]}